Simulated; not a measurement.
{"property": "segregation of a dopant, solute or vacancy to a planar fault", "host": "WSi2", "host_structure": "C11b", "fault": "stacking fault on (1 1 0), with a shift of 1/4[1 -1 1]", "guest": "Fe on a site of W", "series": ["Guests on sites of W at the stacking fault on (1 1 0), with a shift of 1/4[1 -1 1] in C11b WSi2"], "definition": "A segregation energy is that of the cell with the guest at a site, less that with it at the reference, 12.5 Å from the fault's middle. A negative one means that the fault binds the guest.", "method": "r²SCAN, with plane waves and PAW, in a fixed periodic cell of 132 sites, in which the faults lie 25 Å apart and the guest 9.0 Å from its images. The learned potential PET-MAD, which knows no charge, relaxed 15 starts, with the guest or its neighbours pushed off each site. r²SCAN relaxed every atom, from each ideal site, keeping each start's symmetry. The plane waves faded out smoothly about a cutoff of 510 eV, with Gaussian smearing of 0.2 eV, and energies are taken to zero width. It was relaxed on 3×3×1 k-points, and its energy is on 8×8×2. The DFT code's search for lower electronic states ran on each final structure, on the coarser mesh, and included magnetic ones. PBEsol and RPBE repeated the main sites as single points on r²SCAN's structures, at 390 and 390 eV. The structures were scaled by 0.999 for PBEsol and 1.011 for RPBE, which brings the pure host to that functional's own volume. There is no spin–orbit coupling, and no vibration or temperature. Neighbours are listed out to 3.15 Å, or to 1.22 times the nearest one's distance if that is more.", "known_errors": "These segregation energies haven't been checked against measurements. Wider or longer cells, or denser k-meshes, moved the energies of ten substitutional solutes in nonmagnetic elemental metals by 0.005 eV (5%) on average, and at most by 0.02. Larger cells weren't tried in compounds. A search with three times the starts and no symmetry changed one of 13 cases drawn at random, none of them an interstitial, by over 0.01 eV. That was Ni in TiN, by 0.06, which can leave its site in several directions. A metal's expansion is an estimate, corrected by the finer mesh's stress and a guessed stiffness, and can differ by 0.05 Å from its relaxed structure's.", "doubts": ["Some of these results are doubtful; see the notes after them."], "segregation_energy_on_the_site_nearest_the_fault's_middle_eV": {"r2SCAN": 0.272, "PBEsol": 0.084, "RPBE": 0.138}, "agreement": "The methods agree on the sign. They span 0.188, or 114% of their mean size.", "lowest_site_near_the_fault": {"height_ang": -3.37, "segregation_energy_eV": {"r2SCAN": -0.139, "PBEsol": -0.09, "RPBE": -0.11}}, "sites": [{"height_ang": -1.12, "segregation_energy_eV": {"r2SCAN": 0.272, "PBEsol": 0.084, "RPBE": 0.138}, "r2SCAN": {"without_the_guest": {"neighbours_ang": "4 Si at 2.591, 2 Si at 2.602, 2 Si at 2.608, 2 Si at 2.636", "bader_charge_e": 0.06}, "neighbours_ang": "2 Si at 2.513, 2 Si at 2.561, 2 Si at 2.569, 2 Si at 2.580, 2 Si at 2.623", "move_off_the_site_ang": 0.04, "bader_charge_e": 0.1, "moment_muB": 1.69, "segregation_on_the_coarser_mesh_eV": 0.237}}, {"height_ang": -3.37, "segregation_energy_eV": {"r2SCAN": -0.139, "PBEsol": -0.09, "RPBE": -0.11}, "r2SCAN": {"without_the_guest": {"neighbours_ang": "8 Si at 2.611, 2 Si at 2.616", "bader_charge_e": 0.1}, "neighbours_ang": "2 Si at 2.517, 2 Si at 2.560, 2 Si at 2.567, 2 Si at 2.604, 2 Si at 2.627", "move_off_the_site_ang": 0.08, "bader_charge_e": 0.14, "moment_muB": 1.91, "segregation_on_the_coarser_mesh_eV": -0.177}}, {"height_ang": -5.64, "segregation_energy_eV": {"r2SCAN": -0.008}, "r2SCAN": {"without_the_guest": {"neighbours_ang": "2 Si at 2.604, 4 Si at 2.609, 4 Si at 2.617", "bader_charge_e": 0.08}, "neighbours_ang": "2 Si at 2.558, 6 Si at 2.567, 2 Si at 2.617", "move_off_the_site_ang": 0.0, "bader_charge_e": 0.14, "moment_muB": 1.87, "segregation_on_the_coarser_mesh_eV": -0.032}}, {"height_ang": -10.19, "segregation_energy_eV": {"r2SCAN": 0.006}, "r2SCAN": {"without_the_guest": {"neighbours_ang": "8 Si at 2.611, 2 Si at 2.613", "bader_charge_e": 0.08}, "neighbours_ang": "4 Si at 2.564, 4 Si at 2.569, 2 Si at 2.612", "move_off_the_site_ang": 0.0, "bader_charge_e": 0.13, "moment_muB": 1.87, "segregation_on_the_coarser_mesh_eV": -0.002}}, {"height_ang": 12.46, "role": "the reference", "stands_at_eV": 0.0, "r2SCAN": {"without_the_guest": {"neighbours_ang": "10 Si at 2.611", "bader_charge_e": 0.08}, "neighbours_ang": "4 Si at 2.564, 4 Si at 2.569, 2 Si at 2.612", "move_off_the_site_ang": 0.0, "bader_charge_e": 0.13, "moment_muB": 1.86}}], "relaxation_volume_at_the_reference_from_the_cell's_pressure_r2SCAN_ang3": -3.2, "clean_fault_r2SCAN": {"energy_mJ_per_m2": 518, "expansion_along_the_normal_ang": -0.06, "volume_for_each_site_ang3": 13.38}, "perfect_crystal_r2SCAN": {"space_group": "I4/mmm (139)", "unstrained_cell_to_which_the_indices_refer": {"a_ang": 3.211, "b_ang": 3.211, "c_ang": 7.804, "alpha": 90.0, "beta": 90.0, "gamma": 90.0}, "bulk_modulus_at_fixed_shape_and_sites_GPa": 237}, "structures_r2SCAN": {"about": "The atoms are those nearest the guest, in Å from it, with z along the fault's normal.", "cell_ang": [[9.029, 0.0, 0.0], [4.46, 7.85, 0.0], [-2.257, 0.0, 24.918]], "at_a_height_of_-1.12_ang": ["Fe 0.000 0.000 0.000", "Si 1.096 0.636 -2.169", "Si -1.099 -0.638 -2.168", "Si 2.198 1.311 0.065", "Si -2.199 -1.312 0.065", "Si -0.008 1.271 2.232", "Si 0.005 -1.272 2.233", "Si 0.006 2.579 0.021", "Si -0.007 -2.580 0.019", "Si 2.270 -1.312 0.044", "Si -2.272 1.310 0.045", "W -1.150 1.962 -2.197", "W 1.149 -1.965 -2.198", "W 2.246 0.011 2.272", "W -2.249 -0.012 2.273", "Si 1.112 3.274 -2.220", "Si 3.403 -0.653 -2.209", "Si -3.404 0.651 -2.209", "Si -1.114 -3.276 -2.220", "Si 2.251 -2.598 2.269", "Si -2.254 2.599 2.269", "Si 2.251 2.607 2.274", "Si -2.253 -2.606 2.274", "W 3.360 1.951 -2.194", "W -0.001 -0.001 -4.465", "W -3.364 -1.955 -2.195", "W -0.029 3.900 2.265", "W 0.025 -3.900 2.265", "W 2.230 3.925 0.035", "W -4.514 0.000 0.060"], "at_the_reference": ["Fe 0.000 0.000 0.000", "Si -1.092 -0.636 2.231", "Si -1.093 -0.635 -2.230", "Si 1.093 0.635 2.230", "Si 1.092 0.636 -2.231", "Si -0.032 2.569 0.000", "Si -2.218 1.296 0.000", "Si 2.218 -1.296 0.000", "Si 0.032 -2.569 0.000", "Si -2.258 -1.314 0.000", "Si 2.258 1.314 0.000", "W -1.144 1.966 2.273", "W -1.145 1.967 -2.273", "W 1.145 -1.967 2.273", "W 1.144 -1.966 -2.273", "Si -3.396 0.651 2.271", "Si 1.111 3.274 2.271", "Si -1.111 -3.274 -2.271", "Si 3.396 -0.651 -2.271", "Si -3.396 0.652 -2.271", "Si 1.111 3.275 -2.271", "Si -1.111 -3.275 2.271", "Si 3.396 -0.652 2.271", "W -3.361 -1.956 2.260", "W -3.361 -1.956 -2.260", "W 3.361 1.956 2.260", "W 3.361 1.956 -2.260", "W 2.230 3.925 0.000", "W 4.514 0.000 0.000", "W 0.000 0.001 -4.538"]}, "notes_on_the_results": {"doubts": ["In PBEsol the largest moments at the main sites are 1.32, 0.4 and 1.43 μB, unlike r²SCAN's, so its energies are of another magnetic state."]}, "run_times": ["r²SCAN relaxation of the perfect crystal, in the DFT code (3 atoms): 45 s on 8 vCPUs (AMD EPYC).", "a search of a boundary's structures on the learned potential PET-MAD (33 atoms): 40 s on 16 vCPUs (Intel Xeon).", "r²SCAN relaxation of a fault, with single points of it and of the perfect crystal, in the DFT code (33 atoms): 418 s on 16 vCPUs (AMD EPYC).", "a search of a guest's sites and forms on the learned potential PET-MAD (132 atoms): 53 s on 16 vCPUs (AMD EPYC).", "r²SCAN runs of the wide cell without a guest, in the DFT code, 2 runs (132 atoms): 206 to 252 s each on 16 vCPUs (AMD EPYC).", "r²SCAN relaxation and single point of a guest at one site, in the DFT code, 4 runs (132 atoms): 919 to 2,380 s each on 32 vCPUs (Intel Xeon).", "r²SCAN relaxation and single point of a guest at one site, in the DFT code (132 atoms): 1,182 s on 16 vCPUs (Intel Xeon).", "PBEsol search for the perfect crystal's volume, in the DFT code (3 atoms): 11 s on 8 vCPUs (AMD EPYC).", "PBEsol single points on r²SCAN's structures, in the DFT code (132 atoms): 797 s on 16 vCPUs (AMD EPYC 9755).", "PBEsol single points on r²SCAN's structures, in the DFT code, 2 runs (132 atoms): 978 to 1,341 s each on 32 vCPUs (AMD EPYC 9755, Intel Xeon).", "RPBE search for the perfect crystal's volume, in the DFT code (3 atoms): 21 s on 8 vCPUs (AMD EPYC).", "RPBE single points on r²SCAN's structures, in the DFT code (132 atoms): 495 s on 16 vCPUs (AMD EPYC).", "RPBE single points on r²SCAN's structures, in the DFT code, 2 runs (132 atoms): 305 to 704 s each on 32 vCPUs (AMD EPYC, AMD EPYC 9755)."]}